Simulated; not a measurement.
{"film": "amorphous In–Ga–Zn oxide (In:Ga:Zn = 5:1:3)", "defect": "one F in place of an O", "series": "F atoms in place of O in amorphous In–Ga–Zn oxide (In:Ga:Zn = 5:1:3), from site to site", "method": "Plane-wave PAW DFT in our DFT code, at the one k-point (¼, ¼, ¼) and at the film's own fixed lattice. r²SCAN found the structures, with the middle of a smooth cutoff at 330 eV in the searches and then at 540 eV. HSE06, DD-PBE0 and HISS are single points at those structures, at 510 eV. DD-PBE0 has 1/ε∞ = 0.255 of exact exchange, by the film's calculated ε∞, and HISS is a double range-separated hybrid. An even number of electrons was relaxed without spin, and then tested for a lower magnetic state in r²SCAN, but not in the hybrids. \"HSE06, relaxed\" is no single point, but has each structure converged again in HSE06. At each charge DFT relaxed starting structures about the site. Where a first round of those gave a form of the wanted sort, with an even number of electrons, a learned potential proposed more. The lowest form of that sort was taken, which needn't be the lowest in the cell. Where hops were searched, it then settled, step by step, into any lower minimum that it reaches with its charge kept, either over less than 0.2 eV or, if that minimum is no hop away, by a way no higher than its lowest hop. The film wasn't annealed about it. At +1 it's the ion F⁻ at the chosen O's site, or within 2.5 Å of it. At −1, r²SCAN searched for a form that traps two further electrons on metals, of which one lies within 4.2 Å of that site or of the ion. Where there is none, or the level (+1/−1) lies over the conduction edge, it's a shallow donor as far as this search shows, and any such trap is at most metastable. Its starts had the ion at or beside its site, so that form and level are for an ion that has had no time to diffuse away. Parting into a neutral vacancy and a distant ion is often lower, and is estimated apart, where both were calculated. That adds the vacancy's formation energy to that of the added ion that is its cell's lowest in r²SCAN, with no interaction or barrier. Charge 0 wasn't searched, since all three traps of one electron that we tested gave it to the band in a larger cell. A hop moves the defect by over 1.5 Å, or changes which anions are bonded to each other. It keeps its charge all the way, and in r²SCAN has a barrier back of at least 0.15 eV. Ways on which the charge leaves for a band weren't aimed at, and don't count. A move of under 2.5 Å counts only if the ion both loses a metal and gains one. Changing places with an O was hardly searched. A hop may only cross the void that it's in, and leaving that can take several times as much, so the lowest doesn't show how mobile it is. Its hops were aimed at places between the film's atoms. Most leave its own site vacant, though an O may move in. Those by way of a second vacancy, which may be far lower, weren't searched. A hop's barrier is r²SCAN's highest saddle over the start, with no zero-point energy or correction for images. Where it has several, those within 0.1 eV of that one were tested too, and some lower ones, as where its prefactor is large. Its rate adds the waiting time over any of them that lengthens the wait by a quarter or more in some method. An untested one may still be the slowest. A rate is along that one way, and counts no time in any minimum but the start. A hop's end may fall further. A single hop may be undone, so these aren't the activation energies of diffusion. Climbing-image nudged elastic bands (NEBs) ran towards the likeliest neighbouring minima. A saddle was sought at each hump, and any that converged was relaxed down both sides, until saddles, or NEBs with no hump, joined the two ends, or a few rounds had run. The lowest hops found are given, with each sort of end in turn. Rates are from harmonic transition-state theory with quantum modes and no thermal expansion, times Skodje and Truhlar's tunnelling factor for a parabolic barrier. A prefactor is one saddle's rate divided by exp(−barrier/kT), so it includes the zero-point energy, which the barrier leaves out. Every method's rate has r²SCAN's prefactor, in which any other mode within 15 cm⁻¹ of zero counts as 15. The modes are the whole cell's, at the lower cutoff. Structures and charges are r²SCAN's. A way that was still unjoined after a few rounds of NEBs was dropped, unless those put it under every joined hop, in which case more were run. In, Ga and Zn count as bonded to O, F or N within 2.65, 2.35 and 2.5 Å, and to Cl within 0.35 more. Two anions are bonded within 2.1 Å, or 2.3 with Cl. A metal's count of O leaves out an added O₂. Its bond to O is broken or made if it passes that length by 0.15 Å on both sides.", "film's_making": "The film is modelled by 6 cubic, periodic and stoichiometric cells of 168 atoms, with no surface and no hydrogen of their own. A learned potential cooled each from a melt, at 10 K/ps from 1,900 to 700 K, at no pressure. 2 more of this film's cells were dropped for beginning to crystallise. r²SCAN relaxed the cells to zero pressure, though a cube keeps a shear stress of about 1 GPa, and aged them: it put a vacancy (neutral, and +2) or a proton at each O, or a hydride beside each metal atom, relaxed, undid that and relaxed again, and kept any form that was over 0.04 eV lower with no O–O or metal–metal bond. A wider search can still find lower ones. A sputtered or ALD film isn't made so, and its structure may differ.", "known_errors": "At 14 sites of seven such defects in two compositions, r²SCAN's search was repeated with about twice the starts and paths. Two, of F and Cl in an O's place, found lower starts and hadn't ended. Of the others' 14 lowest barriers, eight stayed within 0.05 eV, and six fell, by 3 to 23%, so a lower hop is often missed. Converged again in cells four times as large, in r²SCAN at the lower cutoff, 13 barriers moved by 0.06 eV (root mean square; 4% of their mean), and one of them by about 20%. Another, which moves 26 atoms, didn't converge there. At the same structures, 94 r²SCAN barriers, none of them O₂'s, differed in VASP by 0.05 eV (root mean square; 4% of their mean), and the oxide ion's by 9%. Against the RPA at the same structures, 131 barriers of F, Cl, N₂ and the oxide ion differed by 8% in r²SCAN, 4% in HSE06, 5% in DD-PBE0 and 14% in HISS (root mean squares, over their mean of 1.3 eV). These defects' prefactors weren't tested, and nor was the harmonic approximation.", "lab_check": "We know of no measured barrier or rate that is surely this defect's, so these values are unchecked.", "cell": {"atoms": "In40 Ga8 Zn24 O96", "side_Å": 12.89, "film's_density_g/cm³": 6.31}, "site": "cell 6, site 122 (In2Zn2), an O that was chosen at random, apart from its cell's others", "charges": [{"charge": "+1", "start": {"it_is": "a fluoride ion", "its_anions": [{"atom": "F", "its_metals_(and_how_many_O_each_has)": "Zn at 2.00 Å (3 O), In at 2.19 Å (5 O), In at 2.24 Å (5 O)", "Bader_charge_e": -0.79}]}, "search": "18 relaxations at neighbouring places, 24 NEBs and 20 saddles, some of which may be the same", "hops": [{"hop": "F moves to another place", "its_move_Å": 2.03, "its_metals": {"kept": "InZn", "lost": "In", "gained": "InZn"}, "from_its_site_at_the_start_and_the_end_Å": [0.3, 2.0], "an_O_ends_within_1_Å_of_where_it_was": true, "saddles_on_the_way": 2, "film's_change": {"furthest_move": "O by 2.14 Å", "move_over_0.5_Å": "5 O, 1 F, 1 Zn and 1 In", "bonds_broken": "2 In–O and 3 Zn–O", "bonds_made": "3 In–O and 2 Zn–O"}, "saddle": {"its_unstable_mode_moves_most": "F", "its_anions": [{"atom": "F", "its_metals_(and_how_many_O_each_has)": "Zn at 1.95 Å (3 O), Zn at 2.02 Å (4 O), In at 2.56 Å (6 O)", "Bader_charge_e": -0.8}], "atoms_within_3.5_Å_of_the_moving_F_xyz": "F 0.00 0.00 0.00; Zn 1.29 -1.29 0.70; Zn -1.79 0.25 0.89; O -0.74 1.52 -1.77; O 1.61 -1.48 -1.14; In 1.04 0.23 -2.33; O -0.94 2.06 1.43; O -2.42 -0.94 -0.74; O 2.11 0.18 1.74; O -1.23 -1.02 2.27; In -0.83 -2.29 -1.64; In 1.15 2.06 1.81; Zn -1.05 2.89 -0.39; O -0.78 -0.78 -3.11; Zn -2.43 0.56 -2.20; O 2.69 1.29 -1.48; Zn 3.32 0.52 0.21", "imaginary_wavenumber_cm⁻¹": 83}, "end": {"it_is": "a fluoride ion", "its_anions": [{"atom": "F", "its_metals_(and_how_many_O_each_has)": "In at 2.17 Å (5 O), Zn at 2.20 Å (4 O), In at 2.42 Å (6 O), Zn at 2.50 Å (4 O)", "Bader_charge_e": -0.81}]}, "end_over_the_start_eV": {"r²SCAN": 1.04, "HSE06": 1.06, "DD-PBE0": 1.06, "HISS": 1.11, "HSE06, relaxed": 1.07}, "barrier_eV": {"r²SCAN": 1.37, "HSE06": 1.4, "DD-PBE0": 1.4, "HISS": 1.48, "HSE06, relaxed": 1.4}, "barrier's_range_across_methods": {"eV": 0.11, "percent_of_their_mean": 8}, "zero-point_change_eV": -0.01, "other_saddles_that_slow_it": [{"over_r²SCAN's_highest_eV": {"r²SCAN": -0.09, "HSE06": -0.02, "DD-PBE0": -0.02, "HISS": 0.1}, "imaginary_wavenumber_cm⁻¹": 68, "zero-point_change_eV": -0.05, "prefactor_THz": {"100 °C": 140.0, "250 °C": 120.0, "400 °C": 120.0}}], "rates": {"100 °C": {"prefactor_THz": 57.0, "log10_of_the_rate_per_second": {"r²SCAN": -4.7, "HSE06": -5.3, "DD-PBE0": -5.3, "HISS": -7.2, "HSE06, relaxed": -5.2}, "range_in_decades": 2.5}, "250 °C": {"prefactor_THz": 62.0, "log10_of_the_rate_per_second": {"r²SCAN": 0.6, "HSE06": 0.2, "DD-PBE0": 0.1, "HISS": -1.2, "HSE06, relaxed": 0.2}, "range_in_decades": 1.8}, "400 °C": {"prefactor_THz": 64.0, "log10_of_the_rate_per_second": {"r²SCAN": 3.5, "HSE06": 3.2, "DD-PBE0": 3.1, "HISS": 2.1, "HSE06, relaxed": 3.2}, "range_in_decades": 1.4}}, "notes": ["Its rates count the other saddle given too, while the barrier and the prefactor beside them are those of r²SCAN's highest alone. A height over it is from single points at both saddles, as the search left them, with spin tested only at a narrow gap. Relaxed HSE06 takes HSE06's."]}], "barriers_of_the_other_hops_that_were_found,_in_r²SCAN_at_the_lower_cutoff_eV": [2.53, 2.63, 3.24, 3.25, 3.57], "notes": ["r²SCAN's search also met a minimum 0.36 eV under the start, with the defect 3.1 Å away and 8 of the atoms moved by over 0.5 Å."]}], "note_on_the_runs": "A run of rough relaxations has up to four, with the time of all and the steps of the longest.", "run_times": ["rough r²SCAN relaxations of a search, in our DFT code, 5 runs (168 atoms): 480 to 1,528 s each on 4 vCPUs (AMD EPYC, AMD EPYC 9755, Intel Xeon).", "rough r²SCAN bands, with their saddles and descents, in our DFT code, 24 runs (168 atoms): 164 to 9,532 s each on 4 vCPUs (AMD EPYC, AMD EPYC 9755, Intel Xeon).", "r²SCAN saddle search and single point, in our DFT code (168 atoms): 271 s on 8 vCPUs (AMD EPYC 9755).", "single points in HSE06, DD-PBE0, HISS, with the search for lower states, in our DFT code, 2 runs (168 atoms): 39 s each on one H100.", "HSE06 saddle search and single point, in our DFT code (168 atoms): 31 s on one H100.", "r²SCAN relaxation and single point, in our DFT code (168 atoms): 244 s on 8 vCPUs (AMD EPYC).", "HSE06 relaxation and single point, in our DFT code (168 atoms): 24 s on one H100.", "the whole cell's rough r²SCAN force constants, by finite differences, in our DFT code, 3 runs (168 atoms): 194 to 223 s each on one H100.", "single points in r²SCAN, HSE06, DD-PBE0, HISS, with the search for lower states, in our DFT code, 2 runs (168 atoms): 54 to 56 s each on one H100."]}